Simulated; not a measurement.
{"formula": "PdSb2F12", "space_group": "P-1", "property": "phonon spectrum", "method": {"name": "harmonic phonons by finite displacements in r²SCAN+rVV10", "program": "The DFT code for the forces and phonopy 4.13 for the interpolation, with our own scripts for the force constants and sums", "known_error": "In our tests of r²SCAN on insulators without moments, the highest optical frequency at Γ, without any longitudinal shift, was typically 1.3% from the measured one (91 crystals) and the entropy at 298 K 1.2% (62), with nine in ten within about 6 and 4%, but one soft polar mode was 30% too low."}, "notes": ["The force constants are from frozen waves at 8 distinct wavevectors, on a superlattice that is at least 10 Å across.", "The LO–TO splitting is from Born charges and ε∞ found by perturbation theory with r²SCAN.", "The optical frequencies at Γ are without the shift of the longitudinal modes.", "The sums over the modes are given whether or not the crystal survives to each temperature, and leave out anharmonicity and thermal expansion.", "An instability between the calculated wavevectors could be missed, as could a weak one to a uniform strain.", "The Debye temperature is that of a Debye spectrum with the same mean frequency, and can lie far from the usual one, which rests on the sound waves.", "Wavevectors q are in the reciprocal axes of the conventional cell.", "The values leave out spin–orbit coupling."], "caution": "Some of these results are doubtful; see the notes after them.", "structure": {"cell": {"a": 5.03, "b": 5.218, "c": 8.489, "alpha": 77.72, "beta": 87.86, "gamma": 70.39}, "sites": [["Pd", "1a", 0, 0, 0], ["Sb", "2i", 0.2307, 0.5333, 0.7255], ["F", "2i", 0.1476, 0.249, 0.2703], ["F", "2i", 0.1584, 0.2784, 0.6251], ["F", "2i", 0.1769, 0.295, 0.9353], ["F", "2i", 0.2924, 0.7576, 0.8764], ["F", "2i", 0.3139, 0.7619, 0.5463], ["F", "2i", 0.3881, 0.6767, 0.2255]], "relaxed_in": "r²SCAN+rVV10", "starting_structure": "a guess, made by putting other elements into another crystal's structure, and relaxing or resizing it with learned potentials"}, "values": {"has_imaginary_modes": false, "highest_frequency_cm-1": 718, "optical_frequencies_at_gamma_cm-1": [67, 71, 77, 88, 102, 104, 119, 123, 139, 151, 156, 179, 186, 195, 200, 206, 210, 235, 238, 238, 244, 257, 262, 269, 277, 291, 350, 364, 377, 410, 425, 487, 539, 546, 628, 634, 673, 675, 683, 683, 690, 700], "highest_longitudinal_frequency_at_gamma_cm-1": 718, "frequencies_at_zone_boundary_cm-1": {"q = (0, 0, 1/2)": [25, 29, 47, 49, 52, 72, 97, 109, 115, 116, 122, 140, 141, 153, 173, 191, 200, 203, 209, 212, 233, 240, 248, 252, 264, 271, 272, 281, 296, 350, 364, 382, 411, 425, 489, 546, 557, 634, 635, 675, 677, 683, 683, 701, 709], "q = (0, 1/2, 0)": [35, 49, 67, 68, 83, 84, 93, 94, 119, 124, 124, 131, 139, 148, 177, 181, 191, 199, 211, 217, 225, 230, 245, 259, 261, 267, 274, 282, 291, 326, 356, 391, 412, 485, 487, 539, 540, 621, 627, 674, 679, 686, 688, 695, 718], "q = (1/2, 0, 1/2)": [36, 43, 52, 61, 67, 80, 83, 89, 98, 112, 119, 131, 148, 169, 174, 186, 193, 200, 207, 211, 241, 242, 250, 253, 261, 264, 269, 283, 284, 337, 366, 376, 421, 424, 485, 530, 557, 628, 632, 674, 676, 685, 689, 703, 712], "q = (1/2, 0, 0)": [39, 50, 59, 64, 72, 75, 80, 85, 92, 108, 125, 132, 140, 169, 181, 184, 191, 195, 211, 212, 241, 244, 251, 254, 258, 266, 269, 280, 282, 339, 366, 375, 421, 424, 485, 530, 557, 629, 631, 674, 676, 686, 690, 703, 709], "q = (0, 1/2, 1/2)": [44, 53, 61, 67, 77, 89, 89, 101, 113, 124, 130, 131, 141, 156, 165, 181, 193, 200, 202, 217, 232, 240, 246, 248, 261, 270, 275, 282, 288, 329, 356, 389, 412, 488, 490, 536, 540, 623, 624, 677, 678, 687, 692, 696, 710], "q = (1/2, 1/2, 0)": [51, 54, 68, 70, 76, 78, 89, 89, 113, 123, 123, 136, 142, 155, 172, 180, 196, 204, 204, 212, 228, 240, 243, 248, 267, 268, 274, 284, 286, 326, 365, 388, 411, 473, 487, 534, 547, 628, 631, 677, 678, 686, 689, 702, 702], "q = (1/2, 1/2, 1/2)": [51, 54, 68, 70, 77, 78, 87, 97, 112, 124, 126, 136, 136, 154, 171, 180, 201, 203, 205, 211, 228, 237, 242, 246, 269, 270, 277, 280, 288, 327, 366, 387, 411, 470, 488, 535, 548, 628, 631, 676, 678, 687, 689, 700, 703]}, "dispersion_cm-1": {"(ζ, 0, 0)": {"ζ = 0": [0, 0, 0, 67, 71, 78, 88, 103, 104, 119, 123, 140, 151, 156, 179, 186, 196, 200, 206, 212, 236, 239, 242, 253, 261, 262, 269, 278, 291, 349, 364, 377, 415, 425, 488, 546, 550, 628, 634, 674, 675, 683, 689, 700, 712], "ζ = 1/4*": [17, 28, 40, 67, 70, 78, 83, 96, 101, 109, 128, 136, 147, 162, 181, 188, 191, 198, 207, 213, 239, 241, 245, 252, 260, 267, 271, 275, 289, 344, 363, 377, 418, 424, 487, 534, 556, 628, 632, 674, 676, 687, 694, 696, 712], "ζ = 1/2": [39, 50, 59, 64, 72, 75, 80, 85, 92, 108, 125, 132, 140, 169, 181, 184, 191, 195, 211, 212, 241, 244, 251, 254, 258, 266, 269, 280, 282, 339, 366, 375, 421, 424, 485, 530, 557, 629, 631, 674, 676, 686, 690, 703, 709]}, "(0, ζ, 0)": {"ζ = 0": [0, 0, 0, 67, 71, 77, 88, 104, 104, 119, 123, 139, 152, 156, 179, 186, 196, 200, 206, 211, 235, 239, 244, 251, 262, 269, 274, 285, 291, 349, 364, 377, 410, 425, 519, 544, 546, 628, 634, 674, 675, 683, 687, 700, 715], "ζ = 1/4*": [23, 33, 55, 67, 71, 80, 85, 102, 112, 119, 128, 132, 147, 160, 168, 187, 191, 202, 213, 218, 225, 232, 243, 255, 262, 267, 273, 284, 291, 336, 360, 386, 409, 448, 515, 538, 543, 625, 631, 674, 679, 684, 688, 695, 716], "ζ = 1/2": [35, 49, 67, 68, 83, 84, 93, 94, 119, 124, 124, 131, 139, 148, 177, 181, 191, 199, 211, 217, 225, 230, 245, 259, 261, 267, 274, 282, 291, 326, 356, 391, 412, 485, 487, 539, 540, 621, 627, 674, 679, 686, 688, 695, 718]}, "(0, 0, ζ)": {"ζ = 0": [0, 0, 0, 67, 71, 77, 88, 103, 104, 119, 123, 140, 151, 156, 179, 191, 196, 200, 206, 211, 238, 239, 244, 257, 262, 269, 275, 289, 291, 349, 364, 382, 411, 425, 489, 546, 557, 634, 635, 675, 677, 683, 683, 700, 709], "ζ = 1/4*": [16, 18, 29, 58, 61, 79, 92, 106, 108, 118, 124, 140, 146, 154, 175, 192, 196, 205, 205, 212, 234, 241, 245, 255, 263, 269, 274, 284, 295, 350, 364, 382, 411, 425, 489, 546, 557, 634, 635, 675, 677, 683, 683, 700, 709], "ζ = 1/2": [25, 29, 47, 49, 52, 72, 97, 109, 115, 116, 122, 140, 141, 153, 173, 191, 200, 203, 209, 212, 233, 240, 248, 252, 264, 271, 272, 281, 296, 350, 364, 382, 411, 425, 489, 546, 557, 634, 635, 675, 677, 683, 683, 701, 709]}}, "density_of_states": {"bin_width_cm-1": 40, "percent_of_modes": [2, 10, 9, 9, 8, 10, 13, 3, 3, 4, 3, 1, 2, 4, 0, 4, 4, 9]}, "mean_frequency_cm-1": 306, "mean_frequency_by_element_cm-1": {"Pd": 184, "Sb": 237, "F": 327}, "debye_temperature_of_the_mean_frequency_K": 586, "widest_gap_cm-1": 50, "branch_groups": [{"branches": 29, "range_cm-1": [0, 296], "kinetic_energy_percent": {"F": 75, "Sb": 16}}, {"branches": 2, "range_cm-1": [326, 366], "kinetic_energy_percent": {"F": 93}}, {"branches": 1, "range_cm-1": [375, 391], "kinetic_energy_percent": {"F": 81, "Pd": 12}}, {"branches": 5, "range_cm-1": [408, 571], "kinetic_energy_percent": {"F": 91}}, {"branches": 2, "range_cm-1": [621, 635], "kinetic_energy_percent": {"F": 97}}, {"branches": 6, "range_cm-1": [673, 718], "kinetic_energy_percent": {"F": 83, "Sb": 17}}], "zero_point_energy_meV_per_atom": 56.8, "vibrational_free_energy_meV_per_atom": {"50 K": 56, "100 K": 53, "200 K": 40, "298 K": 18, "600 K": -88, "1000 K": -284}, "vibrational_entropy_J_per_K_mol_atoms": {"50 K": 3.1, "100 K": 8.3, "200 K": 17.8, "298 K": 25.3, "600 K": 40.7, "1000 K": 52.9}, "isochoric_heat_capacity_J_per_K_mol_atoms": {"50 K": 5.0, "100 K": 10.5, "200 K": 16.9, "298 K": 20.1, "600 K": 23.4, "1000 K": 24.4}, "isochoric_specific_heat_at_298_K_J_per_g_K": 0.522, "mean_on_site_force_constant_N_per_m": {"Pd": 323, "Sb": 775, "F": 169}, "rms_displacement_along_one_axis_at_298_K_Å": null, "rms_displacement_along_one_axis_at_0_K_Å": null, "rms_displacement_by_axis_at_298_K_Å": null}, "ground_state": {"method": "r²SCAN+rVV10", "program": "dft", "energy_above_hull_meV_per_atom": 49, "magnetic_order": "none"}, "notes_on_the_results": {"notes": ["No mode is imaginary at the wavevectors that were calculated. Between them the interpolation dips to 10i cm⁻¹ in a few modes, which is probably its own error. Calculated directly at q = (1/8, 0, 1/8), where it gave 7i, the lowest mode is 11 cm⁻¹.", "The zone's boundary is listed only where a wave doubles the cell. The softest mode there has 40% of its kinetic energy on Sb, 38% on F and 22% on Pd, and moves the atoms mostly along b.", "The displacements are unsettled and may be far off, and the sums at 50 to 200 K are less sure than the rest, since they rest on the longest waves, which the interpolation makes too soft.", "The dispersion's lines are in the reciprocal axes of the conventional cell, and run from Γ up to the wave that doubles the primitive cell. A point with * is interpolated, which is least sure for the lowest branches, and can make a real mode imaginary. At ζ = 0 the longitudinal modes have their shift for that direction. Here the interpolation may well make the lowest modes too soft.", "The remaining notes are on the crystal's structure and ground state.", "The crystal lies 49 meV per atom above another structure of this formula, one from our own calculations in space group R-3.", "In our tests on compounds of Rh, Ir, Pd, Pt or Au with oxygen or a halogen, so narrow a gap in r²SCAN+rVV10 was typically 45 to 65% narrower than HSE06's, which may itself be too wide."]}, "run_times": {"this_property": ["r²SCAN+rVV10 single point, 241 runs: from 13 s (15 atoms, 320 k-points) to 4.2 min (120 atoms, 36 k-points) on 16 vCPUs (AMD EPYC), summing to 3.6 h.", "r²SCAN DFPT permittivity and Born charges with their ground state (15 atoms, 120 k-points, further k-points of its own for the field's response): 40 s on 16 vCPUs (AMD EPYC).", "phonopy, phonon spectrum and thermal properties from given force constants (15 atoms): 7 s on 4 vCPUs (AMD EPYC).", "phonopy, phonon density of states from given force constants (15 atoms): 4 s on 4 vCPUs (AMD EPYC).", "phonopy, phonon dispersion from given force constants (15 atoms): 2 s on 4 vCPUs (AMD EPYC).", "Together these used 57 vCPU-hours."]}}